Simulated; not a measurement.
{"formula": "Ba9SrTi10O30", "space_group": "P4", "property": "the electronic and static permittivities, Born charges and optical vibrations at Γ", "method": {"name": "the dielectric response, starting from the crystal as relaxed in PBE+D3", "program": "our DFT code", "run_in": "PBE+D3", "as_run": ["Our DFT code calculated the response to a field and the vibrations at Γ by perturbation theory in PBE+D3, for the relaxed crystal."], "by_quantity": ["birefringence: PBE+D3, of the electrons alone, at long wavelengths; in size", "refractive index: PBE+D3, of the electrons alone, at long wavelengths"], "in_general": "Perturbation theory gives the electronic permittivity and, except in most magnets, the Born charges. Where it can't take the ground state's functional, another stands in. Harmonic vibrations give the ions' part. Against measurements, r²SCAN's electronic permittivity was typically 5% off (HSE06's 2%), at worst 31% high or 66% low, and the top frequency 3%. Across 120 crystals, r²SCAN's static permittivity was typically 4% off below 20, and 21% above. Our DFT code gives the electrons' response and force constants. A repeat uses VASP. Our own scripts take slopes where runs give only forces or Berry phases, impose symmetry and sum rules, find the modes, and apply Gonze and Lee's formulas.", "caveats": ["But for a few atoms, the crystal's cell is nearly 10 copies of a smaller one. The smaller cell's bands and phonon branches are folded into this one's zone, so a gap may be direct, or a state or mode lie at Γ, only by that folding.", "The real crystal has Ba and Sr at random. This is an ordered model of it, in a supercell of ten formula units."]}, "notes": ["Our DFT code calculated the response to a field and the vibrations at Γ by perturbation theory in PBE+D3, for the relaxed crystal.", "But for a few atoms, the crystal's cell is nearly 10 copies of a smaller one. The smaller cell's bands and phonon branches are folded into this one's zone, so a gap may be direct, or a state or mode lie at Γ, only by that folding."], "caution": "Some of these results are doubtful; see the notes after them.", "values": {"electronic_permittivity": 6.05, "static_permittivity": null, "refractive_index": 2.459, "birefringence": 0.159, "lowest_optical_vibration_at_Γ_in_cm⁻¹": -117, "highest_vibration_at_Γ_without_the_longitudinal_shift_in_cm⁻¹": 762, "highest_vibration_at_Γ_with_the_longitudinal_shift_in_cm⁻¹": 762}, "structure": {"cell": {"a": 8.871, "c": 8.151}, "sites": [["Ba", "1a", 0, 0, 0], ["Ba", "4d", 0.1995, 0.4007, -0.0004], ["Ba", "4d", 0.1997, 0.4004, 0.5001], ["Sr", "1a", 0, 0, 0.4927], ["Ti", "1b", 0.5, 0.5, 0.2419], ["Ti", "1b", 0.5, 0.5, 0.7415], ["Ti", "4d", 0.0998, 0.7012, 0.2431], ["Ti", "4d", 0.0994, 0.7021, 0.7401], ["O", "1b", 0.5, 0.5, 0.0162], ["O", "1b", 0.5, 0.5, 0.5162], ["O", "2c", 0, 0.5, 0.2615], ["O", "2c", 0, 0.5, 0.7581], ["O", "4d", 0.0986, 0.1976, 0.2639], ["O", "4d", 0.0991, 0.1988, 0.759], ["O", "4d", 0.0995, 0.7012, 0.0173], ["O", "4d", 0.0989, 0.7048, 0.5153], ["O", "4d", 0.3004, 0.6011, 0.2606], ["O", "4d", 0.3, 0.6011, 0.7596]], "relaxed_in": "PBE+D3", "starting_structure": "a guess, made by putting Sr on some of the Ba sites of a supercell of BaTiO3"}, "notes_on_the_results": {"notes": ["Electronic permittivity ε∞, with the ions held: 6.30 in the plane of a and b and 5.53 along c, with a mean of 6.05. Well below the gap and above the vibrations, the mean gives a refractive index of 2.459, and the birefringence is 0.159, with the lower index for a field along c.", "Born charges in e, as means over directions, with their range over an element's sites: Ba +2.78 to +2.79, Sr +2.61, Ti +6.50 to +6.53, O −3.23 to −2.84.", "The static permittivity is too unsure to count as a result. A vibration at Γ is imaginary, at 117i cm⁻¹, so in PBE+D3 the crystal would distort, unless zero-point motion or heat holds it. The ions' response holds only at a minimum. From the electrons and the real vibrations alone, the static permittivity would be 9.54 in the plane of a and b and 26.9 along c, with a mean of 15.3.", "Optical vibrations at Γ, without the longitudinal shift, run from 117i to 762 cm⁻¹, and number 147. Other imaginary ones lie at 87i cm⁻¹. The lowest one's kinetic energy is 55% O and 45% Ti, and the highest one's 92% O. With the field that a long polar wave brings, the polar vibrations reach 757 cm⁻¹ at most, so the highest frequency is still the 762 of one that isn't polar.", "By site, the lowest vibration's kinetic energy is 18% Ti3 and 18% Ti4."], "on_the_method": {"caveats": ["The static permittivity is too unsure to count as a result. A vibration at Γ is imaginary, at 117i cm⁻¹, so in PBE+D3 the crystal would distort, unless zero-point motion or heat holds it.", "Other imaginary ones lie at 87i cm⁻¹."]}}, "run_times": {"this_calculation": ["Our DFT code, PBE+D3 DFPT Γ-point phonons, permittivity and Born charges with their ground state (50 atoms, 36 k-points, 4×4×4 k-mesh for the field's response in a reduced basis): 1.9 h on 16 vCPUs (AMD EPYC)."]}}